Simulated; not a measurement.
{"formula": "GaAlP2", "space_group": "R3m", "property": "surface energy and band edges", "of": {"face": "(0 1 -1 5)", "terminations": ["Ga, with P at 0.31 Å beneath it as cut", "P, with Al at 0.32 Å beneath it as cut"]}, "method": {"name": "r²SCAN on a slab", "program": "dft"}, "notes": ["The cut breaks 6.1 Al–P (2.37 Å) and 3.1 Ga–P (2.37 Å) bonds per nm², for the two new faces together.", "The slab's two sides differ, so its energy and stress are their means, and any pair of numbers is in the order of the terminations.", "The slab is bare and stoichiometric. A learned potential (PET-OMat) chose its cut.", "The remaining notes are on the crystal's structure and ground state.", "The gap in r²SCAN is typically 20 to 30% too narrow, by our tests."], "caution": "Some of these results are doubtful; see the notes after them.", "structure": {"cell": {"a": 3.866, "c": 18.936}, "sites": [["Ga", "3a", 0, 0, 0], ["Al", "3a", 0, 0, 0.4997], ["P", "3a", 0, 0, 0.125], ["P", "3a", 0, 0, 0.6249]], "relaxed_in": "r²SCAN", "starting_structure": "a guess, made by putting other elements into another crystal's structure, and relaxing or resizing it with learned potentials", "slab": {"atoms": 32, "thickness_A": 20.1, "surface_cell": {"a": 3.87, "b": 8.64, "gamma": 77.1}}}, "values": {"mean_surface_energy_J_per_m2": null, "ionisation_energy_eV": null, "electron_affinity_eV": null}, "ground_state": {"method": "r²SCAN", "program": "dft", "energy_above_hull_meV_per_atom": 3, "magnetic_order": "none"}, "notes_on_the_results": {"notes": ["As cut, the slab has an electric field inside, from a polar cut or from charge that passes between its sides, and it wasn't relaxed. Another termination of this face needn't have one. Such a field tilts a slab's levels, and makes its energy depend on its thickness. So its figures are unreliable, and none is given as a value."], "on_the_method": {"known_error": "None applies, since it gives no value."}}, "run_times": {"this_property": ["The learned potential PET-OMat, first guess at the structure, which DFT may not use (4 atoms): 8 s on 4 vCPUs (AMD EPYC).", "The learned potential PET-OMat, screening and relaxations of candidate slabs, 5 runs (at most 128 atoms): from 30 s (1 face) to 2.2 min (12 faces) on 16 vCPUs, summing to 4.9 min.", "r²SCAN relaxation in a fixed cell, 4 runs (cell with vacuum): from 13 s (28 atoms, 9 k-points, 4 steps) to 26 s (40 atoms, 10 k-points, 4 steps) on 16 vCPUs (AMD EPYC), summing to 85 s.", "r²SCAN single point, 13 runs: from 6 s (4 atoms, 144 k-points) to 47 s (4 atoms, 2,548 k-points) on 4 vCPUs (AMD EPYC), summing to 3.7 min.", "r²SCAN single point, 10 runs: from 18 s (40 atoms, 9 k-points, cell with vacuum) to 1.9 min (56 atoms, 63 k-points, cell with vacuum) on 16 vCPUs (AMD EPYC), summing to 7.3 min.", "r²SCAN single point with band energies, 2 runs (40 atoms, cell with vacuum): 43 s (9 k-points, bands at 20 k-points) and 69 s (12 k-points, bands at 21 k-points) on 16 vCPUs (AMD EPYC).", "r²SCAN single point with band energies (4 atoms, 108 k-points, bands at 1 k-point): 4 s on 4 vCPUs (AMD EPYC).", "HSE06 single point with band energies (4 atoms, 108 k-points, bands at 1 k-point): 8 s on 16 vCPUs (AMD EPYC).", "HSE06 single point, 2 runs (28 atoms, cell with vacuum): 2.2 min (4 k-points) and 4.5 min (8 k-points) on 16 vCPUs (AMD EPYC).", "Together these used 6.2 vCPU-hours.", "These runs were for 6 cuts of its faces together."]}}